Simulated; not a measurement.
{"formula": "Sr(OH)Br·4H2O", "space_group": "P-1", "property": "orbital make-up of the electronic states", "method": {"name": "r²SCAN+rVV10, with Löwdin's projections of the states", "program": "our DFT code", "known_error": "In our tests on 61 crystals, our DFT code and VASP agreed within 0.05 eV on a centre and 1 point on a share nine times in ten, but another choice of orbitals often changes a share by 10 to 60% of itself, and typically moves a centre by 0.1 eV, or by 0.3 for an early metal's d and 0.7 for a metal's p."}, "notes": ["Our DFT code projects the states on free atoms' orbitals, made orthogonal by Löwdin's method, and our own script averages over energy, so counts and shares are approximate.", "A shell's centre is the mean energy of the middle 80% of its filled states, over all its element's atoms, and its marks are the means around their 10% and 90% points. Its count includes its share of the bonds, so a formally empty shell has one too.", "What a shell has below the lowest energy that is counted, as in the 2s bands of N, O and F, is left out, so its count can be short.", "Energies are from the valence-band top, and states are counted down to −12 eV. A shell may have gaps between its marks, so its centre is a mean and needn't be a level. Weight in a distant band can pull a mark far out, and the centre too.", "The shares of the highest filled and the lowest empty state are means over any states that are degenerate with them. Those within 0.3 eV can differ, since a flatter band nearby can outweigh that state.", "The empty d shell of Sr is projected on for the shares, and not for the counts.", "The d shell of Sr is wide enough to take in part of the neighbours' states, so its weight in the filled states can be too high.", "These states are calculated without spin–orbit coupling, which would split Br 4p.", "The remaining notes are on the crystal's structure and ground state.", "The gap in r²SCAN+rVV10 is typically 20 to 30% too narrow, by our tests."], "caution": "Some of these results are doubtful; see the notes after them.", "structure": {"cell": {"a": 5.933, "b": 7.537, "c": 7.645, "alpha": 89.93, "beta": 72.13, "gamma": 88.46}, "sites": [["Sr", "2i", 0.1732, 0.4586, 0.2162], ["O", "2i", 0.142, 0.6585, 0.9347], ["O", "2i", 0.1765, 0.6608, 0.5021], ["O", "2i", 0.1973, 0.318, 0.6823], ["O", "2i", 0.4578, 0.3343, 0.9056], ["O", "2i", 0.4794, 0.3129, 0.3491], ["H", "2i", 0.1042, 0.7817, 0.972], ["H", "2i", 0.1281, 0.2005, 0.6992], ["H", "2i", 0.1457, 0.7819, 0.4699], ["H", "2i", 0.2928, 0.6648, 0.8279], ["H", "2i", 0.3079, 0.3198, 0.5508], ["H", "2i", 0.3142, 0.6709, 0.5526], ["H", "2i", 0.3641, 0.3265, 0.8179], ["H", "2i", 0.4727, 0.7845, 0.0951], ["H", "2i", 0.4586, 0.1887, 0.3271], ["Br", "2i", 0.1634, 0.0098, 0.2133]], "relaxed_in": "r²SCAN+rVV10", "starting_structure": "a guess, made by putting other elements into another crystal's structure, and relaxing or resizing it with learned potentials"}, "values": {"filled_shells": {"O 2p": {"electrons_per_atom": 5.1, "centre_eV": -3.66, "lower_mark_eV": -7.5, "upper_mark_eV": -1.0}, "H 1s": {"electrons_per_atom": 0.4, "centre_eV": -6.63, "lower_mark_eV": -7.8, "upper_mark_eV": -3.8}, "Br 4p": {"electrons_per_atom": 5.7, "centre_eV": -0.54, "lower_mark_eV": -1.4, "upper_mark_eV": -0.1}}, "shares_within_0.3_eV_of_the_valence_band_top_percent": {"Br 4p": 90, "O 2p": 8, "H 1s": 1, "the rest": 1}, "shares_within_0.3_eV_of_the_conduction_band_bottom_percent": {"H 1s": 38, "O 2p": 5, "Sr 4d": 1, "Br 4p": 1, "the rest": 55}, "shares_of_the_highest_filled_state_percent": {"Br 4p": 92, "O 2p": 7}, "shares_of_the_lowest_empty_state_percent": {"H 1s": 37, "O 2p": 4, "Sr 4d": 1, "the rest": 58}}, "ground_state": {"method": "r²SCAN+rVV10", "program": "our DFT code", "energy_above_hull_meV_per_atom": 0, "magnetic_order": "none"}, "notes_on_the_results": {"notes": ["The rest of the states lies in shells that aren't named, such as most elements' outer s, or in no orbital, as between the atoms. At the conduction-band bottom it is so large that the named shells are a poor description. Most metals' empty p shells aren't projected on, so their neighbours' counts and shares take in part of that weight."]}, "run_times": {"this_property": ["Our DFT code, r²SCAN+rVV10 single point with density of states, 2 runs (32 atoms, 80 k-points, 640-point k-mesh for the density of states): 64 to 71 s each on 16 vCPUs.", "Of these, the runs added for the analysis of the shells (methods run: r²SCAN+rVV10) used 19 vCPU-minutes.", "Of these, the runs added for the analysis of the band edges (methods run: r²SCAN+rVV10) used 17 vCPU-minutes.", "A calculation may also rest on runs that weren't added for it."]}}